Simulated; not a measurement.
{"property": "segregation of a dopant, solute or vacancy to a planar fault", "host": "GaN", "host_structure": "wurtzite", "fault": "I1 stacking fault on (0 0 0 1)", "guest": "As on a site of Ga, neutral", "series": ["Guests on sites of Ga at the I1 stacking fault on (0 0 0 1) in wurtzite GaN"], "definition": "A segregation energy is that of the cell with the guest at a site, less that with it at the reference, 11.3 Å from the fault's middle. A negative one means that the fault binds the guest. The record is for this charge alone, which needn't be the stable one.", "method": "r²SCAN, with plane waves and PAW, in a fixed periodic cell of 216 sites, in which the faults lie 23 Å apart and the guest 11.0 Å from its images. The learned potential PET-MAD, which knows no charge, relaxed 24 starts, with the guest or its neighbours pushed off each site. r²SCAN relaxed every atom, from each ideal site, and from six pushes of the guest or a neighbour, shaken and without symmetry. The plane waves faded out smoothly about a cutoff of 510 eV, with Gaussian smearing of 0.01 eV, and energies are taken to zero width. The k-mesh was 2×2×1, shifted off Γ. The DFT code's search for lower electronic states ran on each final structure, and included magnetic ones. HSE06 and PBEsol repeated the main sites as single points on r²SCAN's structures, at 480 and 480 eV. The structures were scaled by 1.000 for PBEsol, which brings the pure host to that functional's own volume. There is no spin–orbit coupling, and no vibration or temperature. Neighbours are listed out to 2.37 Å, or to 1.22 times the nearest one's distance if that is more.", "known_errors": "No segregation energy has been checked against a measurement. Wider or longer cells moved ten guests' energies by 0.003 eV (3%) on average, and at most by 0.019. A search with about three times the starts, and harder shakes, changed one of 32 cases drawn at random by over 0.01 eV: an interstitial H, by 0.08. None of those guests had a lone pair.", "doubts": ["Some of these results are doubtful; see the notes after them."], "segregation_energy_on_the_site_nearest_the_fault's_middle_eV": {"r2SCAN": -0.072, "HSE06": -0.09, "PBEsol": -0.063}, "change_in_the_fault's_energy_for_each_percent_of_those_sites_mJ_per_m2": {"about": "It's an estimate for dilute guests spread at random, with no segregation. One part sums the energies on the 4 atomic planes of Ga nearest the fault, and is uncertain by about 0.4, from the reference alone. The other is from the fault's own stress, as each per cent changes the lattice by +0.092%, taken as alike along all axes.", "r2SCAN": -0.8, "its_parts": {"from_the_lattice": 0.2}}, "relaxation_volume_at_the_reference_from_the_cell's_pressure_r2SCAN_ang3": 6.3, "clean_fault_r2SCAN": {"energy_mJ_per_m2": 25.0, "expansion_along_the_normal_ang": 0.005, "volume_for_each_site_ang3": 11.38}, "perfect_crystal_r2SCAN": {"space_group": "P6_3mc (186)", "unstrained_cell_to_which_the_indices_refer": {"a_ang": 3.184, "b_ang": 3.184, "c_ang": 5.184, "alpha": 90.0, "beta": 90.0, "gamma": 120.0}, "bulk_modulus_at_fixed_shape_and_sites_GPa": 197, "unstrained_gap_eV": 2.37}, "structures_r2SCAN": {"about": "The atoms are those nearest the guest, in Å from it, with z along the fault's normal.", "cell_ang": [[9.551, -5.514, 0.0], [0.0, 11.029, 0.0], [-1.592, 0.919, 23.334]], "at_a_height_of_-0.98_ang": ["As 0.000 0.000 0.000", "N 1.549 -0.894 -0.752", "N -1.549 -0.894 -0.753", "N 0.000 1.788 -0.753", "N 0.000 0.000 2.723", "Ga 1.604 2.747 -0.024", "Ga 3.181 0.015 -0.024", "Ga -1.577 -2.762 -0.024", "Ga 1.577 -2.763 -0.024", "Ga -3.181 0.015 -0.024", "Ga -1.604 2.747 -0.024", "Ga 1.621 0.936 2.674", "Ga -1.622 0.936 2.674", "Ga 0.000 -1.873 2.674", "Ga 1.591 -0.919 -2.707", "Ga -1.591 -0.919 -2.707", "Ga 0.000 1.837 -2.707", "N 0.000 0.000 -3.320"], "at_the_reference": ["As 0.000 0.000 0.000", "N -1.551 -0.896 -0.754", "N 1.552 -0.896 -0.754", "N 0.000 1.791 -0.754", "N 0.000 0.000 2.705", "Ga 1.597 2.750 -0.020", "Ga -1.583 -2.758 -0.020", "Ga -3.180 0.008 -0.020", "Ga -1.597 2.750 -0.020", "Ga 3.181 0.008 -0.020", "Ga 1.583 -2.758 -0.020", "Ga -1.621 -0.936 2.677", "Ga 1.621 -0.936 2.677", "Ga 0.000 1.872 2.677", "Ga -1.591 -0.919 -2.706", "Ga 1.592 -0.919 -2.706", "Ga 0.000 1.838 -2.706", "N 0.000 0.000 -3.318"]}, "notes_on_the_results": {"doubts": ["The guest or a neighbour lies off its site at the reference, and some sites have another form or direction, which feels its images differently. In five such cases, the DFT code's r²SCAN energies in a cell with twice the sites differed by 0.01 to 0.04 eV (2 to 28%) at the main site, and by up to 0.09 eV at others."]}, "run_times": ["r²SCAN relaxation of the perfect crystal, in the DFT code (4 atoms): 12 s on 8 vCPUs (AMD EPYC).", "r²SCAN relaxation of a fault, with single points of it and of the perfect crystal, in the DFT code (18 atoms): 34 s on 16 vCPUs (AMD EPYC).", "a search of a guest's sites and forms on the learned potential PET-MAD (216 atoms): 175 s on 16 vCPUs (AMD EPYC).", "r²SCAN runs of the wide cell without a guest, in the DFT code, 2 runs (216 atoms): 87 to 105 s each on 16 vCPUs (AMD EPYC, Intel Xeon).", "r²SCAN relaxation and single point of a guest at one site, in the DFT code, 42 runs (216 atoms): 359 to 1,754 s each on 16 vCPUs (AMD EPYC, Intel Xeon).", "HSE06 single points on r²SCAN's structures, in the DFT code (216 atoms): 4,681 s on 32 vCPUs (AMD EPYC 9755).", "PBEsol search for the perfect crystal's volume, in the DFT code (4 atoms): 4 s on 8 vCPUs (AMD EPYC).", "PBEsol single points on r²SCAN's structures, in the DFT code, 3 runs (216 atoms): 160 to 287 s each on 16 vCPUs (AMD EPYC, Intel Xeon)."]}